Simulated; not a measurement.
{"material": "amorphous C₆₃Si₂₆B₁₁ at 1.640 g/cm³", "nominal_atomic_percent": {"B": 11.0, "C": 63.0, "Si": 26.0}, "how_its_cells_were_made": "Learned potentials, and not DFT, cooled six melts of 100 to 160 atoms. What became of them is those potentials' outcome in so small a cell, and needn't hold for a real film.", "remarks": ["Some of these results are doubtful; see the notes after them."], "no_result": "Its thermal conductivity was to be calculated by the theory of Allen and Feldman, in r²SCAN+rVV10 by the DFT code. Our mean needs 3 amorphous cells with a value, and it had 0.", "notes_on_the_results": {"remarks": ["At this density 6 of the 6 melts ended with a large hole, or with no network that runs through the cell in all three directions, and are left out."]}}